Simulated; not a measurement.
{"material": "Fm-3m Al(111) on P6₃/mmc MoSe₂(0001)", "family": "metals on semiconductors and insulators", "design": {"substrate": "MoSe2", "film": "Al", "fit": 1}, "method": "One abrupt interface between two stoichiometric slabs in vacuum, at 0 K, with the film strained to the substrate. Indices are on the axes of each space group's standard setting. Each crystal was relaxed beforehand in r²SCAN+rVV10 in VASP. The learned potential PET-MAD ranked its faces and endings, and with D3 chose the arrangement, and but for magnetic metals and some other magnets set the film's thinning and inner displacements and each slab's far face, which DFT holds as they are. r²SCAN+rVV10 in our DFT code (PAW, 480 eV, dipole correction) relaxed up to 6 Å on each side of the interface, and the same atoms of each slab alone, for up to three pairs of endings. The values are those of the pair with the highest work of separation less the cost of its two cuts, which is the potential's less what the bare slabs gain in DFT. Band edges are those of the unstrained bulk crystals in HSE06, plus any spin–orbit shift from r²SCAN in VASP, lined up by the atoms' potentials in each slab's middle, and followed to the interface along any field there.", "check_against_measurements": {"summary": "The barriers were compared with published measurements on 249 pairs, whatever face was measured and with a pair's two barriers related by its measured gap, and were 0.45 eV off for electrons and 0.53 for holes (root mean square), with the largest misses on wide gaps. Their differences between two substrates under one metal beat predicting none, though for electrons only narrowly without the gaps of over 5 eV, but those between two metals on one substrate didn't: they were 0.44 eV off against 0.38, though 70% of those measured at 0.2 eV or more had the right sign. The works were compared with those of 62 pairs, mostly from liquid drops on ceramics or glass and then raised by 28% (the median by which the solid metals' calculated surface energies exceed their liquids' measured surface tensions), and were 0.76 J/m² too high on average, most of all on nitrides, SiC and diamond, and their differences were worse than predicting none (1.04 against 0.54 J/m²). The dipole is unchecked. Where two metals' barriers were calculated to differ by 0.65 eV or more, the measured difference was typically a third of that, so a ranking of metals is the calculation's, and may not hold in real contacts. The 25 electron barriers that were calculated at 0.6 eV or less, with 1.5 eV or more for holes, were 0.5 eV too low on average. About a fifth of the library was added after this comparison: most of its magnets, ordered alloys and semimetals, every crystal of over 24 atoms, and those with Pr, Nd or a noble gas. Eleven electron barriers with those metals, seven of them Cr's, were then 0.77 eV off, or 0.43 without Cr on BN, which was 2.2 eV too low. Three more were stopped unfinished.", "properties": {"electron barrier": {"bar": "missed, with an error in a change of substrate of 0.63 eV, against a bar of 0.40 and 1.31 for predicting no change", "least_change_taken_as_resolved": "0.65 eV"}, "hole barrier": {"bar": "missed, with an error in a change of substrate of 0.80 eV, against a bar of 0.40 and 1.71 for predicting no change", "least_change_taken_as_resolved": "0.8 eV"}}, "failed": {"a barrier's change between two metals on one substrate": "an error of 0.44 eV, against a bar of 0.40 and 0.38 for predicting no change", "work of separation": "an error in a change of 1.04 J/m², against a bar of 0.45 and 0.54 for predicting no change"}}, "known_limit": "Against measurements of liquid metals on crystals with a gap, this method's works of separation did worse than predicting no change. They are those of ideal, clean faces, and can be many times the measured ones, above all on diamond, SiC and nitrides.", "warnings": ["Nothing tests how far the two crystals would react in time, or whether this interface could be grown. Other faces, endings or oxygen contents can give very different values."], "substrate": {"formula": "MoSe2", "space_group": "P6_3/mmc", "lattice_lengths_A": [3.31, 3.31, 13.126], "face": "(0001)", "cells_in_the_ending": 1, "outer_planes_before_relaxing": "Se, Mo at 1.7 Å", "on_the_relaxed_bare_face": "each element's outermost atom lies at a depth of 0.0 Å for Se and 1.7 Å for Mo", "hse06_gap_eV": 1.4, "r2scan_rvv10_gap_without_spin_orbit_coupling_eV": 1.0, "spin_orbit_coupling_included": true, "bare_ionisation_energy_eV": 5.4, "bare_electron_affinity_eV": 4.0}, "film": {"formula": "Al", "space_group": "Fm-3m", "lattice_lengths_A": [3.978, 3.978, 3.978], "face": "(111)", "cells_in_the_ending": 1, "outer_planes_before_relaxing": "Al, Al at 2.3 Å", "note": "The lattice lengths are the unstrained crystal's, and the bare levels the strained film's.", "bare_work_function_eV": 4.19}, "fit": "4 cells of Al(111) on 3 of MoSe₂(0001), with [1-10] along [1-100], in 28.5 Å² and 60 atoms; the film is strained by +1.9% and +1.9% in the plane and −1.4% along its normal", "values": {"electron_barrier_eV": 0.55, "hole_barrier_eV": 0.85, "work_of_separation_J_per_m2": 0.44, "shortest_distance_across_A": 3.14, "interface_dipole_eV": -0.35}, "standard_errors": {}, "definitions": {"electron_barrier_eV": "The substrate's conduction edge less the Fermi level.", "hole_barrier_eV": "The Fermi level less the substrate's valence edge.", "work_of_separation_J_per_m2": "The energy to part the interface into two relaxed slabs, with the film still strained.", "shortest_distance_across_A": "The shortest distance between an atom of the substrate and one of the film.", "interface_dipole_eV": "How far joining raises the film's levels against the substrate's, from where a common vacuum level puts them."}, "search": ["the learned potential PET-MAD, with D3's dispersion, relaxed 32 placings, and has a work of separation of 0.59 J/m² for this one", "MoSe₂ ends, before relaxing and in one cell of its face, in Se, Mo at 1.7 Å"], "other_endings": [], "bonding": "shortest distance across 3.14 Å (Al–Se, the film's atom first); contacts within 1.17 times their covalent radii and 0.7 Å of both atoms' shortest: none", "structure": {"cell_A": [[0.0, 5.733, 0.0], [-4.965, -2.867, 0.0], [0.0, 0.0, 50.4]], "symbols": "Se Mo Se Se Mo Se Se Mo Se Se Mo Se Se Mo Se Se Mo Se Se Mo Se Se Mo Se Se Mo Se Se Mo Se Se Mo Se Se Mo Se Al Al Al Al Al Al Al Al Al Al Al Al Al Al Al Al Al Al Al Al Al Al Al Al", "substrate_atoms": 36, "positions_from_the_learned_potential_A": [[-1.65, 0.96, 6.59], [-3.31, 1.91, 8.24], [-1.65, 0.95, 9.89], [-3.31, 1.91, 13.18], [-1.66, 0.96, 14.84], [-3.31, 1.91, 16.5], [-1.66, 0.96, 19.74], [-3.31, 1.91, 21.4], [-1.66, 0.96, 23.06], [-3.32, 1.93, 26.28], [-1.67, 0.98, 27.94], [-3.33, 1.94, 29.58], [-3.31, 3.82, 6.59], [-4.96, -0.96, 8.24], [-3.31, 3.82, 9.89], [0.0, 1.91, 13.18], [-3.31, -1.91, 14.84], [0.0, 1.91, 16.5], [-3.31, -1.91, 19.74], [0.0, 1.91, 21.4], [-3.31, -1.91, 23.06], [-0.01, 1.93, 26.28], [-3.32, -1.89, 27.94], [-4.96, -0.92, 29.58], [-4.96, 0.96, 6.59], [-1.65, 4.78, 8.24], [-4.96, 0.95, 9.89], [-1.66, 4.78, 13.18], [0.0, 3.82, 14.84], [-1.66, 4.78, 16.5], [0.0, 3.82, 19.74], [-1.66, 4.78, 21.4], [0.0, 3.82, 23.06], [-1.67, -0.93, 26.28], [-0.01, 3.84, 27.94], [-1.66, -0.95, 29.58], [-0.09, 1.13, 43.81], [-0.92, 2.55, 41.52], [-1.75, 1.12, 39.26], [-0.09, 1.12, 36.99], [-0.91, 2.56, 34.74], [-1.74, 1.11, 32.54], [-0.09, 3.99, 43.81], [-0.92, -0.31, 41.52], [-1.75, 3.99, 39.26], [-0.09, 3.99, 36.99], [-0.92, -0.33, 34.74], [-1.73, 3.97, 32.42], [-2.58, -0.31, 43.81], [-3.4, 1.12, 41.52], [-4.23, -0.31, 39.26], [-2.57, -0.31, 36.99], [-3.41, 1.13, 34.74], [-4.22, -0.33, 32.44], [-2.58, 2.56, 43.81], [-3.4, -1.75, 41.52], [-4.23, 2.56, 39.26], [-2.57, 2.56, 36.99], [-3.4, -1.74, 34.74], [-4.23, 2.53, 32.45]], "relaxed_positions_A": [[-1.65, 0.96, 6.59], [-3.31, 1.91, 8.24], [-1.65, 0.95, 9.89], [-3.31, 1.91, 13.18], [-1.66, 0.96, 14.84], [-3.31, 1.91, 16.5], [-1.66, 0.96, 19.74], [-3.31, 1.91, 21.4], [-1.66, 0.96, 23.06], [-3.33, 1.92, 26.21], [-1.68, 0.96, 27.87], [-3.34, 1.92, 29.53], [-3.31, 3.82, 6.59], [-4.96, -0.96, 8.24], [-3.31, 3.82, 9.89], [0.0, 1.91, 13.18], [-3.31, -1.91, 14.84], [0.0, 1.91, 16.5], [-3.31, -1.91, 19.74], [0.0, 1.91, 21.4], [-3.31, -1.91, 23.06], [-0.02, 1.91, 26.21], [-3.33, -1.91, 27.87], [-4.98, -0.94, 29.53], [-4.96, 0.96, 6.59], [-1.65, 4.78, 8.24], [-4.96, 0.95, 9.89], [-1.66, 4.78, 13.18], [0.0, 3.82, 14.84], [-1.66, 4.78, 16.5], [0.0, 3.82, 19.74], [-1.66, 4.78, 21.4], [0.0, 3.82, 23.06], [-1.68, -0.95, 26.22], [-0.02, 3.83, 27.86], [-1.68, -0.96, 29.53], [-0.09, 1.13, 44.03], [-0.91, 2.56, 41.74], [-1.74, 1.12, 39.48], [-0.09, 1.12, 37.21], [-0.91, 2.56, 34.92], [-1.74, 1.13, 32.66], [-0.09, 3.99, 44.03], [-0.91, -0.31, 41.74], [-1.74, 3.99, 39.48], [-0.09, 3.99, 37.21], [-0.92, -0.32, 34.93], [-1.74, 4.0, 32.58], [-2.57, -0.31, 44.03], [-3.39, 1.12, 41.74], [-4.22, -0.31, 39.48], [-2.57, -0.31, 37.21], [-3.4, 1.13, 34.92], [-4.23, -0.32, 32.6], [-2.57, 2.56, 44.03], [-3.39, -1.74, 41.74], [-4.22, 2.56, 39.48], [-2.57, 2.56, 37.21], [-3.4, -1.74, 34.93], [-4.21, 2.55, 32.61]], "largest_force_eV_per_A": 0.035}, "run_times": ["structure search with the learned potential PET-MAD and D3 (60 atoms): 100 s on 16 vCPUs (AMD EPYC).", "r²SCAN+rVV10 potentials and edges of a bulk crystal in our DFT code (6 atoms): 5 s on 16 vCPUs (AMD EPYC).", "HSE06 band edges of a bulk crystal in our DFT code (6 atoms): 9 s on 16 vCPUs (AMD EPYC).", "r²SCAN+rVV10 relaxation of a slab in our DFT code, 3 runs (24 to 60 atoms): 25 to 168 s each on 16 vCPUs (AMD EPYC, Intel Xeon).", "r²SCAN+rVV10 single point of a slab in our DFT code, 3 runs (24 to 60 atoms): 13 to 121 s each on 16 vCPUs (AMD EPYC)."]}